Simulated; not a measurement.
{"material": "Fd-3m C(111) on P-3m1 CaZn₂P₂(0001)", "family": "junctions of semiconductors and insulators", "design": {"substrate": "CaZn2P2", "film": "C", "fit": 1}, "method": "One abrupt interface between two stoichiometric slabs in vacuum, at 0 K, with the film strained to the substrate. Indices are on the axes of each space group's standard setting. Each crystal was relaxed beforehand in r²SCAN+rVV10 in VASP. The learned potential PET-MAD ranked its faces and endings, and with D3 chose the arrangement, and but for magnetic metals and some other magnets set the film's thinning and inner displacements and each slab's far face, which DFT holds as they are. r²SCAN+rVV10 in our DFT code (PAW, 480 eV, dipole correction) relaxed up to 6 Å on each side of the interface, and the same atoms of each slab alone, for up to three pairs of endings. The values are those of the pair with the highest work of separation less the cost of its two cuts, which is the potential's less what the bare slabs gain in DFT. A bare slab of diamond, Si, Ge or SiC is then run again, as a single point, from parallel spins on its atoms that lack a fourth neighbour. If that lowers it by over 0.02 J/m², the joined cell is run from the same start. A cell that spin lowers by over 0.005 J/m², and leaves with a force of over 0.3 eV/Å, is relaxed again with it, and each cell's lowest state counts. That is done for the first pair of endings, and for any other that trails it by less than the first's bare slabs gain plus 0.15 J/m², and their ranking then counts each joined cell's gain too. Band edges are those of the unstrained bulk crystals in HSE06, plus any spin–orbit shift, lined up by the atoms' potentials in each slab's middle, and followed to the interface along any field there. The spin–orbit shifts of CaZn₂P₂ are from r²SCAN in VASP.", "check_against_measurements": {"summary": "The valence offsets were compared with published measurements on 103 pairs, whatever face was measured, and the conduction offsets on 40, many of them derived from measured gaps. They were 0.91 and 0.93 eV off (root mean square). Half of the valence offsets were within 0.38 eV, but 19 missed by over 1 eV, and the worst by 3.9 eV. Sorted afterwards, those with a face that is said to be made neutral by a partly filled plane, or with a warning of a field, did no better than predicting no change, and those with a gap of over 6 eV were about 1.2 eV off. The work and the dipole are unchecked. About a fifth of the library was added after this comparison: most of its magnets, ordered alloys and semimetals, every crystal of over 24 atoms, and those with Pr, Nd or a noble gas.", "properties": {"valence offset": {"bar": "missed, with a mean error in a change of 0.92 eV, against a bar of 0.35 and 1.76 for predicting no change", "least_change_taken_as_resolved": "0.95 eV"}, "conduction offset": {"bar": "missed, with a mean error in a change of 0.70 eV, against a bar of 0.35 and 1.42 for predicting no change", "least_change_taken_as_resolved": "0.95 eV"}}}, "known_limit": "Our DFT code often warns that a k-mesh, which is shifted off Γ, lacks the crystal's symmetry. For 107 bulk crystals with that warning, the HSE06 gaps were within 0.1 eV of VASP's. Its effect on the slabs is untested.", "warnings": ["Nothing tests how far the two crystals would react in time, or whether this interface could be grown. Other faces, endings or oxygen contents can give very different values."], "caution": "Some of these results are doubtful; see the notes after them.", "substrate": {"formula": "CaZn2P2", "space_group": "P-3m1", "lattice_lengths_A": [4.004, 4.004, 6.79], "face": "(0001)", "cells_in_the_ending": 1, "outer_planes_before_relaxing": "Zn, P at 0.7 Å, Ca at 2.5 Å", "on_the_relaxed_bare_face": "each element's outermost atom lies at a depth of 0.0 Å for Zn, 0.4 Å for P and 2.3 Å for Ca", "hse06_gap_eV": 1.5, "r2scan_rvv10_gap_without_spin_orbit_coupling_eV": 1.08, "spin_orbit_coupling_included": true, "bare_ionisation_energy_eV": 4.83, "bare_electron_affinity_eV": 3.34}, "film": {"formula": "C", "space_group": "Fd-3m", "lattice_lengths_A": [3.559, 3.559, 3.559], "face": "(111)", "cells_in_the_ending": 1, "outer_planes_before_relaxing": "C, C at 0.5 Å, C at 2.1 Å, C at 2.6 Å", "note": "The lattice lengths are the unstrained crystal's, and the bare levels the strained film's.", "hse06_gap_eV": 5.3, "r2scan_rvv10_gap_without_spin_orbit_coupling_eV": 4.34, "spin_orbit_coupling_included": false, "bare_ionisation_energy_eV": null, "bare_electron_affinity_eV": null}, "fit": "7 cells of C(111) on 3 of CaZn₂P₂(0001), with [12-3] along [1-100], in 41.6 Å² and 165 atoms; the film is strained by +4.2% and +4.2% in the plane and −0.6% along its normal", "values": {"valence_offset_eV": -0.1, "conduction_offset_eV": 3.7, "work_of_separation_J_per_m2": null, "shortest_distance_across_A": 2.0, "interface_dipole_eV": null, "alignment": "between types I and II, as the two valence edges are nearly level"}, "standard_errors": {}, "definitions": {"valence_offset_eV": "The film's valence edge less the substrate's.", "conduction_offset_eV": "The film's conduction edge less the substrate's.", "work_of_separation_J_per_m2": "The energy to part the interface into two relaxed slabs, with the film still strained.", "shortest_distance_across_A": "The shortest distance between an atom of the substrate and one of the film.", "interface_dipole_eV": "How far joining raises the film's levels against the substrate's, from where a common vacuum level puts them."}, "search": ["CaZn₂P₂ ends, before relaxing and in one cell of its face, in Zn, P at 0.7 Å, Ca at 2.5 Å", "C ends, before relaxing and in one cell of its face, in C, C at 0.5 Å, C at 2.1 Å, C at 2.6 Å", "the far face of C, away from the interface, is capped with hydrogen, which the count of atoms includes"], "other_endings": [], "bonding": "shortest distance across 2.00 Å (C–Zn, the film's atom first); contacts within 1.17 times their covalent radii and 0.7 Å of both atoms' shortest: C–Zn 7.2 per nm² at 2.00 Å, C–P 7.2 per nm² at 2.06 Å", "structure": {"cell_A": [[0.0, 6.935, 0.0], [-6.006, -3.467, 0.0], [0.0, 0.0, 53.76]], "symbols": "Zn P Ca P Zn Zn P Ca P Zn Zn P Ca P Zn Zn P Ca P Zn Zn P Ca P Zn Zn P Ca P Zn Zn P Ca P Zn Zn P Ca P Zn Zn P Ca P Zn Zn P Ca P Zn Zn P Ca P Zn Zn P Ca P Zn C C C C C C C C C C C C C C H C C C C C C C C C C C C C C H C C C C C C C C C C C C C C H C C C C C C C C C C C C C C H C C C C C C C C C C C C C C H C C C C C C C C C C C C C C H C C C C C C C C C C C C C C H", "substrate_atoms": 60, "positions_from_the_learned_potential_A": [[-2.0, 1.16, 6.67], [-4.01, 2.31, 7.02], [-4.0, -0.0, 8.94], [-2.0, 1.16, 10.71], [-4.0, 2.31, 11.4], [-2.0, 1.16, 13.21], [-4.0, 2.31, 13.91], [-4.0, -0.0, 15.7], [-2.0, 1.16, 17.49], [-4.0, 2.31, 18.19], [-2.0, 1.16, 20.0], [-4.0, 2.31, 20.7], [-4.0, -0.0, 22.49], [-2.0, 1.16, 24.28], [-4.0, 2.31, 24.98], [-2.0, 1.16, 26.79], [-4.0, 2.29, 27.5], [-4.0, -0.0, 29.42], [-2.19, 1.5, 31.25], [-4.44, 2.36, 31.36], [-4.01, -2.31, 6.67], [-0.0, 2.31, 7.02], [-0.0, -0.0, 8.94], [-4.0, 4.62, 10.71], [0.0, 2.31, 11.4], [-4.0, -2.31, 13.21], [0.0, 2.31, 13.91], [0.0, 0.0, 15.7], [-4.0, -2.31, 17.49], [0.0, 2.31, 18.19], [-4.0, -2.31, 20.0], [0.0, 2.31, 20.7], [0.0, 0.0, 22.49], [-4.0, -2.31, 24.28], [0.0, 2.31, 24.98], [-4.0, -2.31, 26.79], [-5.99, -1.15, 27.5], [-6.01, 3.46, 29.08], [-3.61, 4.63, 31.24], [-5.83, -1.55, 31.36], [-0.0, 4.62, 6.67], [-2.0, -1.16, 7.02], [-2.0, 3.47, 8.94], [-0.0, 4.62, 10.71], [-2.0, 5.78, 11.4], [0.0, 4.62, 13.21], [-2.0, 5.78, 13.91], [-2.0, 3.47, 15.7], [0.0, 4.62, 17.49], [-2.0, 5.78, 18.19], [0.0, 4.62, 20.0], [-2.0, 5.78, 20.7], [-2.0, 3.47, 22.49], [0.0, 4.62, 24.28], [-2.0, 5.78, 24.98], [0.0, 4.62, 26.79], [-2.02, -1.15, 27.5], [-2.0, 3.47, 29.23], [-0.2, 4.3, 31.24], [-1.74, -0.79, 31.36], [-2.0, 3.48, 46.0], [-0.57, 3.97, 45.51], [-0.57, 3.97, 43.98], [-1.71, 4.96, 43.47], [-1.71, 4.96, 41.94], [-2.0, 3.48, 41.42], [-2.0, 3.48, 39.89], [-0.57, 3.97, 39.38], [-0.57, 3.97, 37.85], [-1.71, 4.96, 37.34], [-1.71, 4.96, 35.79], [-2.0, 3.47, 35.25], [-2.0, 3.48, 33.61], [-0.52, 4.02, 33.2], [-2.0, 3.47, 47.09], [-3.72, 1.49, 46.0], [-2.29, 1.99, 45.51], [-2.29, 1.99, 43.98], [-3.43, 2.98, 43.47], [-3.43, 2.98, 41.94], [-3.72, 1.49, 41.42], [-3.72, 1.49, 39.89], [-2.29, 1.99, 39.38], [-2.29, 1.99, 37.85], [-3.43, 2.98, 37.34], [-3.43, 2.98, 35.79], [-3.7, 1.49, 35.31], [-3.72, 1.48, 33.74], [-2.27, 1.92, 33.2], [-3.72, 1.49, 47.09], [-1.14, 1.0, 46.0], [-5.72, -1.97, 45.51], [-5.72, -1.97, 43.98], [-0.86, 2.48, 43.47], [-0.86, 2.48, 41.94], [-1.14, 1.0, 41.42], [-1.14, 1.0, 39.89], [-5.72, -1.97, 39.38], [-5.72, -1.97, 37.85], [-0.86, 2.48, 37.34], [-0.86, 2.49, 35.79], [-1.15, 1.0, 35.31], [-1.13, 0.97, 33.76], [-5.74, -1.98, 33.31], [-1.14, 1.0, 47.09], [-5.43, -0.49, 46.0], [-4.0, 0.01, 45.51], [-4.0, 0.01, 43.98], [-5.15, 1.0, 43.47], [-5.15, 1.0, 41.94], [-5.43, -0.49, 41.42], [-5.43, -0.49, 39.89], [-4.0, 0.01, 39.38], [-4.0, 0.01, 37.85], [-5.15, 1.0, 37.34], [-5.14, 1.0, 35.81], [-5.44, -0.48, 35.31], [-5.41, -0.48, 33.73], [-4.0, 0.01, 33.36], [-5.43, -0.49, 47.09], [-2.86, -0.98, 46.0], [-1.43, -0.49, 45.51], [-1.43, -0.49, 43.98], [-2.57, 0.5, 43.47], [-2.57, 0.5, 41.94], [-2.86, -0.98, 41.42], [-2.86, -0.98, 39.89], [-1.43, -0.49, 39.38], [-1.43, -0.49, 37.85], [-2.57, 0.5, 37.34], [-2.57, 0.5, 35.81], [-2.87, -0.99, 35.31], [-2.87, -0.97, 33.73], [-1.42, -0.51, 33.31], [-2.86, -0.98, 47.09], [-0.28, 5.46, 46.0], [-4.86, 2.48, 45.51], [-4.86, 2.48, 43.98], [-6.0, -3.46, 43.47], [-6.0, -3.46, 41.94], [-0.28, 5.46, 41.42], [-0.28, 5.46, 39.89], [-4.86, 2.48, 39.38], [-4.86, 2.48, 37.85], [-6.0, -3.46, 37.34], [-6.0, -3.46, 35.81], [-0.28, 5.45, 35.3], [-0.27, 5.48, 33.76], [-4.85, 2.5, 33.31], [-0.28, 5.46, 47.09], [-4.57, 3.97, 46.0], [-3.14, 4.47, 45.51], [-3.14, 4.47, 43.98], [-4.29, -1.48, 43.47], [-4.29, -1.48, 41.94], [-4.57, 3.97, 41.42], [-4.57, 3.97, 39.89], [-3.14, 4.47, 39.38], [-3.14, 4.47, 37.85], [-4.29, -1.48, 37.34], [-4.29, -1.48, 35.81], [-4.57, 3.98, 35.31], [-4.6, 3.98, 33.76], [-3.21, 4.49, 33.2], [-4.57, 3.97, 47.09]], "relaxed_positions_A": [[-2.0, 1.16, 6.67], [-4.01, 2.31, 7.02], [-4.0, -0.0, 8.94], [-2.0, 1.16, 10.71], [-4.0, 2.31, 11.4], [-2.0, 1.16, 13.21], [-4.0, 2.31, 13.91], [-4.0, 0.0, 15.7], [-2.0, 1.16, 17.49], [-4.0, 2.31, 18.19], [-2.0, 1.16, 20.0], [-4.0, 2.31, 20.7], [-4.0, 0.0, 22.49], [-2.0, 1.16, 24.28], [-4.0, 2.31, 24.98], [-2.0, 1.16, 26.79], [-4.0, 2.29, 27.49], [-4.0, 0.0, 29.48], [-2.17, 1.48, 31.32], [-4.48, 2.4, 31.45], [-4.01, -2.31, 6.67], [-0.0, 2.31, 7.02], [-0.0, -0.0, 8.94], [-4.0, 4.62, 10.71], [0.0, 2.31, 11.4], [-4.0, -2.31, 13.21], [0.0, 2.31, 13.91], [0.0, 0.0, 15.7], [-4.0, -2.31, 17.49], [0.0, 2.31, 18.19], [-4.0, -2.31, 20.0], [0.0, 2.31, 20.7], [0.0, 0.0, 22.49], [-4.0, -2.31, 24.28], [0.0, 2.31, 24.98], [-4.0, -2.31, 26.79], [-5.99, -1.14, 27.5], [-6.0, 3.47, 29.08], [-3.64, 4.62, 31.32], [-5.84, -1.6, 31.45], [-0.0, 4.62, 6.67], [-2.0, -1.16, 7.02], [-2.0, 3.47, 8.94], [-0.0, 4.62, 10.71], [-2.0, 5.78, 11.4], [0.0, 4.62, 13.21], [-2.0, 5.78, 13.91], [-2.0, 3.47, 15.7], [0.0, 4.62, 17.49], [-2.0, 5.78, 18.19], [0.0, 4.62, 20.0], [-2.0, 5.78, 20.7], [-2.0, 3.47, 22.49], [0.0, 4.62, 24.28], [-2.0, 5.78, 24.98], [0.0, 4.62, 26.79], [-2.02, -1.15, 27.5], [-2.0, 3.47, 29.3], [-0.19, 4.32, 31.31], [-1.69, -0.78, 31.45], [-2.0, 3.47, 46.11], [-0.57, 3.97, 45.63], [-0.57, 3.97, 44.1], [-1.71, 4.96, 43.59], [-1.71, 4.96, 42.05], [-2.0, 3.47, 41.54], [-2.0, 3.47, 40.01], [-0.57, 3.97, 39.5], [-0.57, 3.97, 37.97], [-1.71, 4.96, 37.46], [-1.72, 4.95, 35.91], [-2.01, 3.48, 35.37], [-2.0, 3.47, 33.73], [-0.53, 4.02, 33.33], [-2.0, 3.47, 47.21], [-3.72, 1.49, 46.11], [-2.29, 1.99, 45.63], [-2.29, 1.99, 44.1], [-3.43, 2.98, 43.59], [-3.43, 2.98, 42.05], [-3.72, 1.49, 41.54], [-3.72, 1.49, 40.01], [-2.29, 1.99, 39.5], [-2.29, 1.99, 37.97], [-3.43, 2.98, 37.46], [-3.44, 2.99, 35.91], [-3.71, 1.49, 35.43], [-3.72, 1.49, 33.86], [-2.27, 1.92, 33.33], [-3.72, 1.49, 47.21], [-1.14, 1.0, 46.11], [-5.72, -1.97, 45.63], [-5.72, -1.97, 44.1], [-0.86, 2.48, 43.59], [-0.86, 2.48, 42.05], [-1.14, 1.0, 41.54], [-1.14, 1.0, 40.01], [-5.72, -1.97, 39.5], [-5.72, -1.97, 37.97], [-0.86, 2.48, 37.46], [-0.87, 2.49, 35.91], [-1.16, 1.0, 35.42], [-1.14, 0.98, 33.87], [-5.74, -1.97, 33.41], [-1.14, 1.0, 47.21], [-5.43, -0.49, 46.11], [-4.0, 0.01, 45.63], [-4.0, 0.01, 44.1], [-5.15, 1.0, 43.59], [-5.15, 1.0, 42.05], [-5.43, -0.49, 41.54], [-5.43, -0.49, 40.01], [-4.0, 0.01, 39.5], [-4.0, 0.01, 37.97], [-5.15, 1.0, 37.46], [-5.15, 1.0, 35.93], [-5.44, -0.48, 35.42], [-5.42, -0.48, 33.86], [-4.0, 0.01, 33.51], [-5.43, -0.49, 47.21], [-2.86, -0.98, 46.11], [-1.43, -0.49, 45.63], [-1.43, -0.49, 44.1], [-2.57, 0.5, 43.59], [-2.57, 0.5, 42.05], [-2.86, -0.98, 41.54], [-2.86, -0.98, 40.01], [-1.43, -0.49, 39.5], [-1.43, -0.49, 37.97], [-2.57, 0.5, 37.46], [-2.58, 0.5, 35.93], [-2.87, -0.99, 35.42], [-2.86, -0.98, 33.86], [-1.42, -0.51, 33.41], [-2.86, -0.98, 47.21], [-0.28, 5.46, 46.11], [-4.86, 2.48, 45.63], [-4.86, 2.48, 44.1], [-6.0, -3.46, 43.59], [-6.0, -3.46, 42.05], [-0.28, 5.46, 41.54], [-0.28, 5.46, 40.01], [-4.86, 2.48, 39.5], [-4.86, 2.48, 37.97], [-6.0, -3.46, 37.46], [-6.02, -3.46, 35.92], [-0.28, 5.45, 35.41], [-0.27, 5.47, 33.87], [-4.85, 2.51, 33.41], [-0.28, 5.45, 47.21], [-4.57, 3.97, 46.11], [-3.14, 4.46, 45.63], [-3.14, 4.46, 44.1], [-4.29, -1.48, 43.59], [-4.29, -1.48, 42.05], [-4.57, 3.97, 41.54], [-4.57, 3.97, 40.01], [-3.14, 4.46, 39.5], [-3.14, 4.46, 37.97], [-4.29, -1.48, 37.46], [-4.3, -1.48, 35.93], [-4.59, 3.98, 35.41], [-4.6, 3.98, 33.87], [-3.21, 4.48, 33.33], [-4.57, 3.97, 47.21]], "largest_force_eV_per_A": 0.231}, "spins_of_the_dangling_bonds": ["from a start with parallel spins, and in our DFT code's spheres, the 7 atoms with dangling bonds on C's joining face keep 0.41 µB when it's bare, and 0.00 to 0.32 µB in the joined cell", "spin on the dangling bonds of its joining face lowers C's bare slab by 1.19 J/m², once it's relaxed again", "starting the dangling bonds with spin lowers the joined cell by 0.12 J/m², once it's relaxed again"], "notes_on_the_results": {"warnings": ["Alone, the slab of C has states deep in its gap, as a face that isn't fully reconstructed does. Its bare levels, the dipole and the work may therefore be far from a real surface's, and so may the line-up where the crystals hardly bond.", "The dangling bonds' spins were started only in the collinear ways that the method names, on structures that were found without them. r²SCAN often favours magnetism too much, and the real face may have none."], "why_null": "Values of bare_ionisation_energy_eV, bare_electron_affinity_eV, work_of_separation_J_per_m2 and interface_dipole_eV that aren't known to be sound are left out."}, "run_times": ["structure search with the learned potential PET-MAD and D3 (165 atoms): 777 s on 16 vCPUs (AMD EPYC).", "r²SCAN+rVV10 potentials and edges of a bulk crystal in our DFT code, 2 runs (2 to 5 atoms): 6 to 7 s each on 16 vCPUs (AMD EPYC).", "HSE06 band edges of a bulk crystal in our DFT code, 2 runs (2 to 5 atoms): 4 to 8 s each on 16 vCPUs (AMD EPYC).", "r²SCAN+rVV10 relaxation of a slab in our DFT code, 3 runs (60 to 165 atoms): 87 to 1,510 s each on 16 vCPUs (AMD EPYC).", "r²SCAN+rVV10 single point of a slab in our DFT code, 3 runs (60 to 165 atoms): 36 to 135 s each on 16 vCPUs (AMD EPYC).", "r²SCAN+rVV10 single point of a slab, from further starts of its spins, in our DFT code, 4 runs (105 to 165 atoms): 53 to 728 s each on 16 vCPUs (AMD EPYC, Intel Xeon).", "r²SCAN+rVV10 relaxation of a slab, from further starts of its spins, in our DFT code, 3 runs (105 to 165 atoms): 410 to 1,706 s each on 16 vCPUs (AMD EPYC, Intel Xeon).", "HSE06 band edges of CaZn₂P₂, at listed points and over the zone, in our DFT code (5 atoms): 12 s on 16 vCPUs (Intel Xeon).", "HSE06 band edges of C, at listed points and over the zone, in our DFT code (2 atoms): 6 s on 16 vCPUs (AMD EPYC)."]}